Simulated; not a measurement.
{"series": "Reactions at a model of a hydride on nitride (silicon nitride, as SiH(NH2)3), at its Si–H: addition", "what_changes": "the molecule", "about": "These values are gathered from the members' own records, and the series may have further members that aren't given here. A pair of members is compared in the methods that have both. The methods disagree on it if two put it in opposite orders, each by more than any stated margin, and it's otherwise too close to tell if one is within that margin. Signs are counted likewise. A percentage is null where the mean size is within the margin. Agreement between methods doesn't show that they're right.", "quantities": [{"quantity": "the reaction's enthalpy at 298 K, in kJ/mol", "methods_and_checks": ["Single points in def2-TZVPD in PySCF, on ωB97X-D3(BJ) structures (or in a few cases ωB97X-V's) that the learned potential OrbMol-v2 proposed, with harmonic thermal terms. Each is one reaction of free molecules in the gas, which was listed by rule, and the pair may react faster in another way. Against measurements on small molecules, ωB97M-V missed three of our five marks. Its reaction enthalpies are off by 7 kJ/mol on average (8%) in 27 cases with no transition metal, which passed, and by 20 (24%) in 14 with one, which missed. Its 16 rates of abstraction are off threefold on average, which passed. Its 12 other rates are off twentyfold, and their changes between like cases by 106%, which missed. The worst are its only two of transition metals: Ti(NMe2)4 with NH3 is ten million times too slow, for no known reason, and Fe(CO)4 with H2, which changes spin, 20,000 times too fast. Its 20 activation energies are off by 7 kJ/mol (42%), which missed. In that order CCSD(T), which lacks that Ti case, is off by 6%, 16%, elevenfold, eightfold and 21%. Four more cases have no calculated rate. Nearly all the rates are of silanes and germanes, and none is of Mo, W, Ru, Rh or Ir, nor of an exchange between centres, a silylation, an addition to an oxo or a transfer of O. The second reactant is a small molecule that stands for one site of a surface, and its other groups only cap the bonds that would go on into the solid. It's free in the gas, so it lacks the solid's stiffness, crowding and neighbouring sites, and a cap that bends round and binds can set a value or a trend. Each molecule is taken as a monomer, though some dimerise, as many of Al's do. No site's model was checked against a measurement on a surface. So a small difference between two sites may be chance."], "members": [{"member": "MoO2(acac)2 + SiH(NH2)3 → MoH(O)(OSi(NH2)3)(acac)2 (acac is acetylacetonate, C5H7O2)", "note": "Its own record has doubts.", "ωB97M-V": -49.3, "PW6B95-D3(BJ)": -41.1, "PBE0-D3(BJ)": -37.3, "r²SCAN-D4": -35.9}, {"member": "MoO2Br2 + SiH(NH2)3 → MoH(O)(OSi(NH2)3)Br2", "note": "In the product the new group has bent back and binds the metal again (Mo–N 2.53 Å, order 0.30), which lowers its enthalpy and entropy. A surface may not allow that, unless it's by a neighbouring group of the site itself.", "ωB97M-V": -118.3, "PW6B95-D3(BJ)": -113.1, "PBE0-D3(BJ)": -111.9, "r²SCAN-D4": -101.8}, {"member": "MoOF4 + SiH(NH2)3 → MoH(OSi(NH2)3)F4", "note": "In the product the new group has bent back and binds the metal again (Mo–N 2.29 Å, order 0.53), which lowers its enthalpy and entropy. A surface may not allow that, unless it's by a neighbouring group of the site itself.", "ωB97M-V": -42.1, "PW6B95-D3(BJ)": -43.6, "PBE0-D3(BJ)": -36.5, "r²SCAN-D4": -42.2}], "agreement": {"margin": 4.0, "all methods": {"on_each_member's_sign": {"agree": 3, "disagree": 0}, "on_each_pair's_order": {"agree": 2, "disagree": 1}}, "PW6B95-D3(BJ) against ωB97M-V": {"on_each_member's_sign": {"agree": 3, "disagree": 0}, "on_each_pair's_order": {"agree": 2, "disagree": 0, "too_close_to_tell": 1}, "mean_difference": 3.97, "mean_absolute_difference_as_percent_of_the_mean_size": 7.1, "mean_absolute_difference_in_changes_between_members_as_percent_of_their_mean_size": 12.7}, "PBE0-D3(BJ) against ωB97M-V": {"on_each_member's_sign": {"agree": 3, "disagree": 0}, "on_each_pair's_order": {"agree": 2, "disagree": 0, "too_close_to_tell": 1}, "mean_difference": 8.0, "mean_absolute_difference_as_percent_of_the_mean_size": 11.4, "mean_absolute_difference_in_changes_between_members_as_percent_of_their_mean_size": 8.4}, "r²SCAN-D4 against ωB97M-V": {"on_each_member's_sign": {"agree": 3, "disagree": 0}, "on_each_pair's_order": {"agree": 2, "disagree": 1}, "mean_difference": 9.93, "mean_absolute_difference_as_percent_of_the_mean_size": 14.3, "mean_absolute_difference_in_changes_between_members_as_percent_of_their_mean_size": 21.8}}}, {"quantity": "the enthalpy of the fastest path's highest saddle over the free reactants at 298 K, in kJ/mol", "methods_and_checks": ["Single points in def2-TZVPD in PySCF, on ωB97X-D3(BJ) structures (or in a few cases ωB97X-V's) that the learned potential OrbMol-v2 proposed, with harmonic thermal terms. Each is one reaction of free molecules in the gas, which was listed by rule, and the pair may react faster in another way. Against measurements on small molecules, ωB97M-V missed three of our five marks. Its reaction enthalpies are off by 7 kJ/mol on average (8%) in 27 cases with no transition metal, which passed, and by 20 (24%) in 14 with one, which missed. Its 16 rates of abstraction are off threefold on average, which passed. Its 12 other rates are off twentyfold, and their changes between like cases by 106%, which missed. The worst are its only two of transition metals: Ti(NMe2)4 with NH3 is ten million times too slow, for no known reason, and Fe(CO)4 with H2, which changes spin, 20,000 times too fast. Its 20 activation energies are off by 7 kJ/mol (42%), which missed. In that order CCSD(T), which lacks that Ti case, is off by 6%, 16%, elevenfold, eightfold and 21%. Four more cases have no calculated rate. Nearly all the rates are of silanes and germanes, and none is of Mo, W, Ru, Rh or Ir, nor of an exchange between centres, a silylation, an addition to an oxo or a transfer of O. The second reactant is a small molecule that stands for one site of a surface, and its other groups only cap the bonds that would go on into the solid. It's free in the gas, so it lacks the solid's stiffness, crowding and neighbouring sites, and a cap that bends round and binds can set a value or a trend. Each molecule is taken as a monomer, though some dimerise, as many of Al's do. No site's model was checked against a measurement on a surface. So a small difference between two sites may be chance."], "members": [{"member": "MoO2(acac)2 + SiH(NH2)3 → MoH(O)(OSi(NH2)3)(acac)2 (acac is acetylacetonate, C5H7O2)", "note": "Its own record has doubts.", "ωB97M-V": 82.0, "PW6B95-D3(BJ)": 73.5, "PBE0-D3(BJ)": 76.8, "r²SCAN-D4": 62.7}, {"member": "MoO2Br2 + SiH(NH2)3 → MoH(O)(OSi(NH2)3)Br2", "note": "The highest saddle is also held by another of the model's groups (Mo–N 2.58 Å, order 0.23). Unless that is a neighbouring group of the site itself, a surface may not offer it, so the saddle may lie too low.", "ωB97M-V": 17.9, "PW6B95-D3(BJ)": 6.7, "PBE0-D3(BJ)": 9.3, "r²SCAN-D4": 11.2}, {"member": "MoOF4 + SiH(NH2)3 → MoH(OSi(NH2)3)F4", "note": "The highest saddle is also held by another of the model's groups (Mo–N 2.27 Å, order 0.53). Unless that is a neighbouring group of the site itself, a surface may not offer it, so the saddle may lie too low.", "ωB97M-V": 65.0, "PW6B95-D3(BJ)": 45.2, "PBE0-D3(BJ)": 52.1, "r²SCAN-D4": 44.4}], "agreement": {"margin": 4.0, "all methods": {"on_each_member's_sign": {"agree": 3, "disagree": 0}, "on_each_pair's_order": {"agree": 3, "disagree": 0}}, "PW6B95-D3(BJ) against ωB97M-V": {"on_each_member's_sign": {"agree": 3, "disagree": 0}, "on_each_pair's_order": {"agree": 3, "disagree": 0}, "mean_difference": -13.2, "mean_absolute_difference_as_percent_of_the_mean_size": 24.0, "mean_absolute_difference_in_changes_between_members_as_percent_of_their_mean_size": 17.6}, "PBE0-D3(BJ) against ωB97M-V": {"on_each_member's_sign": {"agree": 3, "disagree": 0}, "on_each_pair's_order": {"agree": 3, "disagree": 0}, "mean_difference": -8.9, "mean_absolute_difference_as_percent_of_the_mean_size": 16.2, "mean_absolute_difference_in_changes_between_members_as_percent_of_their_mean_size": 12.0}, "r²SCAN-D4 against ωB97M-V": {"on_each_member's_sign": {"agree": 3, "disagree": 0}, "on_each_pair's_order": {"agree": 3, "disagree": 0}, "mean_difference": -15.5, "mean_absolute_difference_as_percent_of_the_mean_size": 28.3, "mean_absolute_difference_in_changes_between_members_as_percent_of_their_mean_size": 21.7}}}]}